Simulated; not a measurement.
{"series": "The cleavage of hcp crystals on (0 0 0 1), with N between sites, 1 in 4 cells", "what_changes": "the crystal", "about": "These values are gathered from the members' own records, and the series may have further members that aren't given here. A pair of members is compared in the methods that have both. The methods disagree on it if two put it in opposite orders, each by more than any stated margin, and it's otherwise too close to tell if one is within that margin. Signs are counted likewise. A percentage is null where the mean size is within the margin. Agreement between methods doesn't show that they're right.", "quantities": [{"quantity": "the change in the relaxed work of separation, in eV for each guest", "methods_and_checks": [{"for": ["Co"], "about": "The work of separation is the energy to part the crystal at a cut, per unit area, and so is the sum of the two new faces' energies. The rigid one moves the two sides apart with no atom relaxed, and the traction is its slope with the opening. The relaxed work's change for each guest is the guest's energy on the new face less that in the crystal, which is the segregation energy in Rice and Wang's theory of embrittlement. A negative one weakens the crystal. The number of guests is fixed, as in a fast fracture, and every cell is neutral. PBEsol relaxed a member in VASP 6.6.1 (a patched build), and any other functional is a single point on its structures, strained to its own lattice but for HSE06 and r²SCAN+rVV10. Values of this sort haven't been checked against measurements."}, {"for": ["Ru"], "about": "The work of separation is the energy to part the crystal at a cut, per unit area, and so is the sum of the two new faces' energies. The rigid one moves the two sides apart with no atom relaxed, and the traction is its slope with the opening. The relaxed work's change for each guest is the guest's energy on the new face less that in the crystal, which is the segregation energy in Rice and Wang's theory of embrittlement. A negative one weakens the crystal. The number of guests is fixed, as in a fast fracture, and every cell is neutral. r²SCAN relaxed a member in VASP 6.6.1 (a patched build), and any other functional is a single point on its structures, strained to its own lattice but for HSE06 and r²SCAN+rVV10. Values of this sort haven't been checked against measurements."}], "members": [{"member": "Co", "PBEsol": -0.98, "r2SCAN": -0.74, "RPBE": -1.05, "r2SCAN+rVV10": -0.71}, {"member": "Ru", "r2SCAN": -2.97, "PBEsol": -2.92, "RPBE": -2.92, "r2SCAN+rVV10": -2.92}], "agreement": {"margin": 0.03, "all methods": {"on_each_member's_sign": {"agree": 2, "disagree": 0}, "on_each_pair's_order": {"agree": 1, "disagree": 0}}, "r2SCAN against PBEsol": {"on_each_member's_sign": {"agree": 2, "disagree": 0}, "on_each_pair's_order": {"agree": 1, "disagree": 0}, "mean_difference": 0.095, "mean_absolute_difference_as_percent_of_the_mean_size": 7.4, "mean_absolute_difference_in_changes_between_members_as_percent_of_their_mean_size": 14.9}, "RPBE against PBEsol": {"on_each_member's_sign": {"agree": 2, "disagree": 0}, "on_each_pair's_order": {"agree": 1, "disagree": 0}, "mean_difference": -0.035, "mean_absolute_difference_as_percent_of_the_mean_size": 1.8, "mean_absolute_difference_in_changes_between_members_as_percent_of_their_mean_size": 3.6}, "r2SCAN+rVV10 against PBEsol": {"on_each_member's_sign": {"agree": 2, "disagree": 0}, "on_each_pair's_order": {"agree": 1, "disagree": 0}, "mean_difference": 0.135, "mean_absolute_difference_as_percent_of_the_mean_size": 6.9, "mean_absolute_difference_in_changes_between_members_as_percent_of_their_mean_size": 13.9}}}, {"quantity": "the change in the peak of the rigid traction, in per cent", "methods_and_checks": [{"for": ["Co"], "about": "The work of separation is the energy to part the crystal at a cut, per unit area, and so is the sum of the two new faces' energies. The rigid one moves the two sides apart with no atom relaxed, and the traction is its slope with the opening. The relaxed work's change for each guest is the guest's energy on the new face less that in the crystal, which is the segregation energy in Rice and Wang's theory of embrittlement. A negative one weakens the crystal. The number of guests is fixed, as in a fast fracture, and every cell is neutral. PBEsol relaxed a member in VASP 6.6.1 (a patched build), and any other functional is a single point on its structures, strained to its own lattice but for HSE06 and r²SCAN+rVV10. Values of this sort haven't been checked against measurements."}, {"for": ["Ru"], "about": "The work of separation is the energy to part the crystal at a cut, per unit area, and so is the sum of the two new faces' energies. The rigid one moves the two sides apart with no atom relaxed, and the traction is its slope with the opening. The relaxed work's change for each guest is the guest's energy on the new face less that in the crystal, which is the segregation energy in Rice and Wang's theory of embrittlement. A negative one weakens the crystal. The number of guests is fixed, as in a fast fracture, and every cell is neutral. r²SCAN relaxed a member in VASP 6.6.1 (a patched build), and any other functional is a single point on its structures, strained to its own lattice but for HSE06 and r²SCAN+rVV10. Values of this sort haven't been checked against measurements."}], "members": [{"member": "Co", "PBEsol": 6.4, "r2SCAN": -5.0, "RPBE": 3.5, "r2SCAN+rVV10": -4.5}, {"member": "Ru", "r2SCAN": -7.3, "PBEsol": -4.4, "RPBE": -6.9, "r2SCAN+rVV10": -6.7}], "agreement": {"margin": 1.0, "all methods": {"on_each_member's_sign": {"agree": 1, "disagree": 1}, "on_each_pair's_order": {"agree": 1, "disagree": 0}}, "r2SCAN against PBEsol": {"on_each_member's_sign": {"agree": 1, "disagree": 1}, "on_each_pair's_order": {"agree": 1, "disagree": 0}, "mean_difference": -7.15, "mean_absolute_difference_as_percent_of_the_mean_size": 132.4, "mean_absolute_difference_in_changes_between_members_as_percent_of_their_mean_size": 78.7}, "RPBE against PBEsol": {"on_each_member's_sign": {"agree": 2, "disagree": 0}, "on_each_pair's_order": {"agree": 1, "disagree": 0}, "mean_difference": -2.7, "mean_absolute_difference_as_percent_of_the_mean_size": 50.0, "mean_absolute_difference_in_changes_between_members_as_percent_of_their_mean_size": 3.7}, "r2SCAN+rVV10 against PBEsol": {"on_each_member's_sign": {"agree": 1, "disagree": 1}, "on_each_pair's_order": {"agree": 1, "disagree": 0}, "mean_difference": -6.6, "mean_absolute_difference_as_percent_of_the_mean_size": 122.2, "mean_absolute_difference_in_changes_between_members_as_percent_of_their_mean_size": 79.6}}}]}